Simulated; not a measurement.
{"material": "Fm-3m SrS(100) on R-3m Ba₃As₂O₈(0001)", "family": "junctions of semiconductors and insulators", "design": {"substrate": "Ba3As2O8", "film": "SrS", "fit": 1}, "method": "One abrupt interface between two stoichiometric slabs in vacuum, at 0 K, with the film strained to the substrate. Indices are on the axes of each space group's standard setting. Each crystal was relaxed beforehand in r²SCAN+rVV10 in VASP. The learned potential PET-MAD ranked its faces and endings, and with D3 chose the arrangement, and but for magnetic metals and some other magnets set the film's thinning and inner displacements and each slab's far face, which DFT holds as they are. r²SCAN+rVV10 in our DFT code (PAW, 480 eV, dipole correction) relaxed up to 6 Å on each side of the interface, and the same atoms of each slab alone, for up to three pairs of endings. The values are those of the pair with the highest work of separation less the cost of its two cuts, which is the potential's less what the bare slabs gain in DFT. Band edges are those of the unstrained bulk crystals in HSE06, plus any spin–orbit shift from r²SCAN in VASP, lined up by the atoms' potentials in each slab's middle, and followed to the interface along any field there.", "check_against_measurements": {"summary": "The valence offsets were compared with published measurements on 103 pairs, whatever face was measured, and the conduction offsets on 40, many of them derived from measured gaps. They were 0.91 and 0.93 eV off (root mean square). Half of the valence offsets were within 0.38 eV, but 19 missed by over 1 eV, and the worst by 3.9 eV. Sorted afterwards, those with a face that is said to be made neutral by a partly filled plane, or with a warning of a field, did no better than predicting no change, and those with a gap of over 6 eV were about 1.2 eV off. The work and the dipole are unchecked. About a fifth of the library was added after this comparison: most of its magnets, ordered alloys and semimetals, every crystal of over 24 atoms, and those with Pr, Nd or a noble gas.", "properties": {"valence offset": {"bar": "missed, with a mean error in a change of 0.92 eV, against a bar of 0.35 and 1.76 for predicting no change", "least_change_taken_as_resolved": "0.95 eV"}, "conduction offset": {"bar": "missed, with a mean error in a change of 0.70 eV, against a bar of 0.35 and 1.42 for predicting no change", "least_change_taken_as_resolved": "0.95 eV"}}}, "known_limit": "Our DFT code often warns that a k-mesh, which is shifted off Γ, lacks the crystal's symmetry. For 107 bulk crystals with that warning, the HSE06 gaps were within 0.1 eV of VASP's. Its effect on the slabs is untested.", "warnings": ["Nothing tests how far the two crystals would react in time, or whether this interface could be grown. Other faces, endings or oxygen contents can give very different values."], "substrate": {"formula": "Ba3As2O8", "space_group": "R-3m", "lattice_lengths_A": [5.752, 5.752, 21.204], "face": "(0001)", "cells_in_the_ending": 1, "outer_planes_before_relaxing": "Ba, O₃ at 0.6 Å, As at 1.1 Å, BaO₂ at 2.7 Å", "on_the_relaxed_bare_face": "each element's outermost atom lies at a depth of 0.0 Å for Ba, 0.4 Å for O and 1.0 Å for As", "hse06_gap_eV": 6.27, "r2scan_rvv10_gap_without_spin_orbit_coupling_eV": 5.1, "spin_orbit_coupling_included": true, "bare_ionisation_energy_eV": 5.75, "bare_electron_affinity_eV": -0.52}, "film": {"formula": "SrS", "space_group": "Fm-3m", "lattice_lengths_A": [6.025, 6.025, 6.025], "face": "(100)", "cells_in_the_ending": 1, "outer_planes_before_relaxing": "SrS, SrS at 3.0 Å", "on_the_relaxed_bare_face": "each element's outermost atom lies at a depth of 0.0 Å for S and 0.0 Å for Sr", "note": "The lattice lengths are the unstrained crystal's, and the bare levels the strained film's.", "hse06_gap_eV": 3.42, "r2scan_rvv10_gap_without_spin_orbit_coupling_eV": 2.86, "spin_orbit_coupling_included": true, "bare_ionisation_energy_eV": 4.97, "bare_electron_affinity_eV": 1.55}, "fit": "5 cells of SrS(100) on 3 of Ba₃As₂O₈(0001), with [001] along [1-210], in 86.0 Å² and 177 atoms; the film is strained by −0.8% and −4.5% in the plane and +1.0% along its normal", "values": {"valence_offset_eV": 2.18, "conduction_offset_eV": -0.67, "work_of_separation_J_per_m2": 0.39, "shortest_distance_across_A": 2.75, "interface_dipole_eV": 1.4, "alignment": "straddling (type I), with the lower conduction edge in SrS and the higher valence edge in SrS"}, "standard_errors": {}, "definitions": {"valence_offset_eV": "The film's valence edge less the substrate's.", "conduction_offset_eV": "The film's conduction edge less the substrate's.", "work_of_separation_J_per_m2": "The energy to part the interface into two relaxed slabs, with the film still strained.", "shortest_distance_across_A": "The shortest distance between an atom of the substrate and one of the film.", "interface_dipole_eV": "How far joining raises the film's levels against the substrate's, from where a common vacuum level puts them."}, "search": ["the learned potential PET-MAD, with D3's dispersion, relaxed 32 placings, and has a work of separation of 0.44 J/m² for this one", "Ba₃As₂O₈ ends, before relaxing and in one cell of its face, in Ba, O₃ at 0.6 Å, As at 1.1 Å, BaO₂ at 2.7 Å", "SrS ends, before relaxing and in one cell of its face, in SrS, SrS at 3.0 Å"], "other_endings": [], "bonding": "shortest distance across 2.75 Å (Sr–O, the film's atom first); contacts within 1.17 times their covalent radii and 0.7 Å of both atoms' shortest: Sr–O 4.7 per nm² at 2.75–3.00 Å, S–Ba 4.7 per nm² at 3.17–3.65 Å, Sr–Ba 4.7 per nm² at 3.43–3.60 Å", "structure": {"cell_A": [[5.752, 0.0, 0.0], [-2.876, 14.944, 0.0], [0.0, 0.0, 50.4]], "symbols": "Ba O O O As O Ba O As O O O Ba Ba O O O As O Ba O As O O O Ba Ba O O O As O Ba O As O O O Ba Ba O O O As O Ba O As O O O Ba Ba O O O As O Ba O As O O O Ba Ba O O O As O Ba O As O O O Ba Ba O O O As O Ba O As O O O Ba Ba O O O As O Ba O As O O O Ba Ba O O O As O Ba O As O O O Ba Sr S Sr S Sr S Sr S Sr S Sr S Sr S Sr S Sr S Sr S Sr S Sr S Sr S Sr S Sr S Sr S Sr S Sr S Sr S Sr S Sr S Sr S Sr S Sr S Sr S Sr S Sr S Sr S Sr S Sr S", "substrate_atoms": 117, "positions_from_the_learned_potential_A": [[-2.87, 14.94, 6.59], [4.26, 2.44, 7.02], [1.51, 2.47, 7.03], [2.86, 0.08, 7.02], [2.88, 1.66, 7.62], [2.88, 14.94, 9.05], [0.0, 3.33, 9.1], [2.88, 1.65, 9.31], [-2.88, 14.94, 10.74], [1.49, 4.18, 11.29], [4.26, 4.18, 11.29], [-0.0, 1.6, 11.29], [2.88, 1.66, 11.86], [-0.0, 3.32, 13.51], [1.39, 0.8, 14.08], [4.36, 0.8, 14.08], [2.88, 3.38, 14.08], [5.75, 0.0, 14.66], [0.0, 3.32, 16.09], [2.88, 1.66, 16.22], [2.88, 4.98, 16.35], [-0.0, 3.32, 17.78], [4.36, 2.52, 18.36], [1.39, 2.52, 18.36], [0.0, 4.92, 18.36], [5.75, 0.0, 18.93], [2.88, 1.66, 20.58], [1.39, 4.11, 21.03], [4.36, 4.12, 21.19], [0.0, 1.72, 21.2], [0.02, 3.34, 21.68], [3.26, 1.89, 23.34], [2.68, 14.86, 23.32], [0.22, 3.47, 23.35], [2.79, 1.7, 24.97], [1.33, 0.9, 25.16], [4.03, 0.87, 25.81], [2.69, 3.25, 25.67], [-0.18, 3.22, 25.76], [2.88, 4.98, 6.59], [1.38, 7.43, 7.02], [-1.37, 7.45, 7.03], [-0.01, 5.06, 7.02], [0.0, 6.64, 7.62], [2.88, 4.98, 9.05], [2.88, 8.31, 9.1], [-0.0, 6.63, 9.31], [2.88, 4.98, 10.74], [-1.39, 9.16, 11.29], [1.39, 9.16, 11.29], [2.88, 6.58, 11.29], [-0.0, 6.64, 11.86], [2.88, 8.3, 13.51], [4.26, 5.78, 14.08], [1.49, 5.78, 14.08], [0.0, 8.36, 14.08], [2.88, 4.98, 14.66], [2.88, 8.3, 16.09], [0.0, 6.64, 16.22], [-0.0, 9.96, 16.35], [2.88, 8.3, 17.78], [1.49, 7.5, 18.36], [4.26, 7.5, 18.36], [2.88, 9.91, 18.36], [2.88, 4.98, 18.93], [0.0, 6.64, 20.58], [-1.42, 9.08, 21.15], [1.55, 9.09, 21.08], [2.92, 6.68, 21.19], [2.92, 8.3, 21.68], [0.28, 6.74, 23.26], [2.73, 4.91, 23.33], [2.89, 8.4, 23.37], [0.02, 6.59, 24.93], [4.28, 5.86, 25.29], [1.27, 5.68, 25.64], [-0.01, 8.14, 25.64], [2.97, 8.34, 25.82], [0.0, 9.96, 6.59], [-1.5, 12.41, 7.02], [1.51, 12.43, 7.03], [2.86, 10.04, 7.02], [2.88, 11.62, 7.62], [0.0, 9.96, 9.05], [0.0, 13.29, 9.1], [2.88, 11.61, 9.31], [0.0, 9.96, 10.74], [1.49, 14.14, 11.29], [-1.49, 14.14, 11.29], [0.0, 11.57, 11.29], [2.88, 11.62, 11.86], [0.0, 13.28, 13.51], [1.39, 10.76, 14.08], [-1.39, 10.76, 14.08], [2.88, 13.34, 14.08], [0.0, 9.96, 14.66], [0.0, 13.28, 16.09], [2.88, 11.62, 16.22], [2.88, 14.94, 16.35], [0.0, 13.28, 17.78], [-1.39, 12.48, 18.36], [1.39, 12.48, 18.36], [0.0, 14.89, 18.36], [0.0, 9.96, 18.93], [2.88, 11.62, 20.58], [1.31, 14.07, 21.08], [-1.47, 14.07, 21.15], [-0.08, 11.67, 21.25], [-0.06, 13.3, 21.71], [2.44, 11.69, 23.23], [0.18, 9.81, 23.33], [-0.05, 13.5, 23.38], [2.88, 11.62, 24.86], [1.66, 10.8, 25.75], [-1.41, 10.84, 25.1], [2.97, 13.19, 25.5], [0.02, 13.22, 25.83], [-1.25, 10.49, 43.77], [-1.25, 7.5, 43.81], [1.63, 10.49, 40.8], [-1.25, 10.49, 40.78], [-1.25, 10.49, 37.75], [1.62, 10.49, 37.75], [1.62, 10.49, 34.71], [-1.25, 10.49, 34.71], [-1.27, 10.47, 31.62], [1.61, 10.49, 31.66], [1.57, 10.54, 28.51], [-1.29, 10.52, 28.59], [1.63, 1.53, 43.77], [-1.25, 13.48, 43.81], [4.5, 1.53, 40.8], [1.63, 1.53, 40.78], [1.62, 1.53, 37.75], [4.5, 1.53, 37.75], [4.5, 1.53, 34.71], [1.62, 1.53, 34.71], [1.57, 1.61, 31.6], [4.44, 1.5, 31.66], [4.31, 1.42, 28.58], [1.45, 1.52, 28.6], [1.63, 13.48, 43.77], [1.63, 10.49, 43.81], [-1.25, 13.48, 40.8], [1.63, 13.48, 40.78], [1.62, 13.48, 37.75], [-1.25, 13.48, 37.75], [-1.25, 13.48, 34.71], [1.62, 13.48, 34.71], [1.51, 13.47, 31.73], [-1.37, 13.49, 31.75], [-1.57, 13.51, 28.9], [1.32, 13.45, 28.77], [1.63, 7.5, 43.77], [1.63, 4.52, 43.81], [-1.25, 7.51, 40.8], [1.63, 7.51, 40.78], [1.62, 7.5, 37.75], [-1.25, 7.5, 37.75], [-1.25, 7.5, 34.71], [1.62, 7.5, 34.71], [1.74, 7.47, 31.67], [-1.14, 7.5, 31.69], [-0.92, 7.46, 28.75], [1.94, 7.54, 28.71], [4.5, 4.52, 43.77], [4.5, 1.53, 43.81], [1.63, 4.52, 40.8], [4.5, 4.52, 40.78], [4.5, 4.51, 37.75], [1.62, 4.51, 37.75], [1.62, 4.51, 34.71], [4.5, 4.51, 34.71], [4.57, 4.49, 31.59], [1.7, 4.54, 31.69], [1.97, 4.63, 28.0], [4.77, 4.48, 28.62]], "relaxed_positions_A": [[-2.87, 14.94, 6.59], [4.26, 2.44, 7.02], [1.51, 2.47, 7.03], [2.86, 0.08, 7.02], [2.88, 1.66, 7.62], [2.88, 14.94, 9.05], [0.0, 3.33, 9.1], [2.88, 1.65, 9.31], [-2.88, 14.94, 10.74], [1.49, 4.18, 11.29], [4.26, 4.18, 11.29], [0.0, 1.6, 11.29], [2.88, 1.66, 11.86], [0.0, 3.32, 13.51], [1.39, 0.8, 14.08], [4.36, 0.8, 14.08], [2.88, 3.38, 14.08], [5.75, 0.0, 14.66], [0.0, 3.32, 16.09], [2.88, 1.66, 16.22], [2.88, 4.98, 16.35], [0.0, 3.32, 17.78], [4.36, 2.52, 18.36], [1.39, 2.52, 18.36], [0.0, 4.92, 18.36], [5.75, 0.0, 18.93], [2.88, 1.66, 20.58], [1.38, 4.12, 21.02], [4.36, 4.12, 21.16], [0.0, 1.72, 21.17], [0.02, 3.34, 21.66], [3.22, 1.88, 23.27], [2.68, 14.87, 23.31], [0.19, 3.45, 23.33], [2.8, 1.7, 24.91], [1.35, 0.89, 25.13], [4.07, 0.87, 25.7], [2.71, 3.25, 25.61], [-0.16, 3.21, 25.77], [2.88, 4.98, 6.59], [1.38, 7.43, 7.02], [-1.37, 7.45, 7.03], [-0.01, 5.06, 7.02], [0.0, 6.64, 7.62], [2.88, 4.98, 9.05], [2.88, 8.31, 9.1], [-0.0, 6.63, 9.31], [2.88, 4.98, 10.74], [-1.39, 9.16, 11.29], [1.39, 9.16, 11.29], [2.88, 6.58, 11.29], [0.0, 6.64, 11.86], [2.88, 8.3, 13.51], [4.26, 5.78, 14.08], [1.49, 5.78, 14.08], [0.0, 8.36, 14.08], [2.88, 4.98, 14.66], [2.88, 8.3, 16.09], [0.0, 6.64, 16.22], [0.0, 9.96, 16.35], [2.88, 8.3, 17.78], [1.49, 7.5, 18.36], [4.26, 7.5, 18.36], [2.88, 9.91, 18.36], [2.88, 4.98, 18.93], [0.0, 6.64, 20.58], [-1.42, 9.08, 21.13], [1.55, 9.09, 21.05], [2.93, 6.69, 21.17], [2.92, 8.3, 21.66], [0.28, 6.71, 23.23], [2.72, 4.9, 23.33], [2.89, 8.41, 23.34], [0.02, 6.59, 24.9], [4.28, 5.88, 25.26], [1.26, 5.67, 25.62], [0.01, 8.14, 25.59], [2.97, 8.34, 25.82], [0.0, 9.96, 6.59], [-1.5, 12.41, 7.02], [1.51, 12.43, 7.03], [2.86, 10.04, 7.02], [2.88, 11.62, 7.62], [0.0, 9.96, 9.05], [0.0, 13.29, 9.1], [2.88, 11.61, 9.31], [0.0, 9.96, 10.74], [1.49, 14.14, 11.29], [-1.49, 14.14, 11.29], [0.0, 11.57, 11.29], [2.88, 11.62, 11.86], [0.0, 13.28, 13.51], [1.39, 10.76, 14.08], [-1.39, 10.76, 14.08], [2.88, 13.34, 14.08], [0.0, 9.96, 14.66], [0.0, 13.28, 16.09], [2.88, 11.62, 16.22], [2.88, 14.94, 16.35], [0.0, 13.28, 17.78], [-1.39, 12.48, 18.36], [1.39, 12.48, 18.36], [0.0, 14.89, 18.36], [0.0, 9.96, 18.93], [2.88, 11.62, 20.58], [1.32, 14.07, 21.05], [-1.46, 14.07, 21.12], [-0.08, 11.67, 21.22], [-0.05, 13.3, 21.68], [2.46, 11.69, 23.2], [0.2, 9.81, 23.32], [-0.03, 13.51, 23.35], [2.89, 11.63, 24.84], [1.66, 10.79, 25.7], [-1.4, 10.85, 25.08], [2.97, 13.19, 25.46], [0.04, 13.23, 25.81], [-1.25, 10.5, 43.78], [-1.25, 7.51, 43.82], [1.62, 10.5, 40.8], [-1.25, 10.5, 40.79], [-1.26, 10.5, 37.76], [1.62, 10.5, 37.76], [1.62, 10.5, 34.71], [-1.26, 10.5, 34.71], [-1.28, 10.48, 31.66], [1.6, 10.5, 31.64], [1.55, 10.54, 28.54], [-1.32, 10.51, 28.59], [1.62, 1.53, 43.78], [-1.25, 13.49, 43.82], [4.5, 1.54, 40.8], [1.62, 1.54, 40.79], [1.62, 1.53, 37.76], [4.49, 1.53, 37.76], [4.49, 1.53, 34.71], [1.62, 1.53, 34.71], [1.56, 1.61, 31.64], [4.44, 1.5, 31.65], [4.31, 1.44, 28.64], [1.45, 1.54, 28.59], [1.62, 13.49, 43.78], [1.62, 10.5, 43.82], [-1.26, 13.49, 40.8], [1.62, 13.49, 40.79], [1.62, 13.49, 37.76], [-1.26, 13.49, 37.76], [-1.26, 13.49, 34.71], [1.62, 13.49, 34.71], [1.51, 13.48, 31.76], [-1.37, 13.5, 31.75], [-1.57, 13.52, 28.91], [1.32, 13.46, 28.76], [1.62, 7.51, 43.78], [1.62, 4.52, 43.82], [-1.26, 7.51, 40.8], [1.62, 7.51, 40.79], [1.62, 7.51, 37.76], [-1.26, 7.51, 37.76], [-1.26, 7.51, 34.71], [1.62, 7.51, 34.71], [1.72, 7.48, 31.7], [-1.15, 7.51, 31.69], [-0.94, 7.47, 28.79], [1.91, 7.55, 28.7], [4.5, 4.52, 43.78], [4.5, 1.53, 43.82], [1.62, 4.52, 40.8], [4.5, 4.52, 40.79], [4.49, 4.52, 37.76], [1.62, 4.52, 37.76], [1.62, 4.52, 34.71], [4.49, 4.52, 34.71], [4.56, 4.5, 31.63], [1.69, 4.54, 31.66], [1.95, 4.64, 28.07], [4.76, 4.49, 28.62]], "largest_force_eV_per_A": 0.013}, "run_times": ["structure search with the learned potential PET-MAD and D3 (177 atoms): 428 s on 16 vCPUs (AMD EPYC).", "r²SCAN+rVV10 potentials and edges of a bulk crystal in our DFT code, 2 runs (2 to 13 atoms): 4 to 8 s each on 16 vCPUs (AMD EPYC).", "HSE06 band edges of a bulk crystal in our DFT code, 2 runs (2 to 13 atoms): 4 to 15 s each on 16 vCPUs (AMD EPYC).", "r²SCAN+rVV10 relaxation of a slab in our DFT code, 3 runs (60 to 177 atoms): 59 to 968 s each on 16 vCPUs (Intel Xeon).", "r²SCAN+rVV10 single point of a slab in our DFT code, 3 runs (60 to 177 atoms): 31 to 182 s each on 16 vCPUs (AMD EPYC, Intel Xeon)."]}